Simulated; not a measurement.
{"series": "Adsorption of SiH2(NMe2)2 on monoclinic HfO₂(-111)", "what_changes": "how the surface is ended", "about": "These values are gathered from the members' own records, and the series may have further members that aren't given here. A pair of members is compared in the methods that have both. The methods disagree on it if two put it in opposite orders, each by more than any stated margin, and it's otherwise too close to tell if one is within that margin. Signs are counted likewise. A percentage is null where the mean size is within the margin. Agreement between methods doesn't show that they're right.", "quantities": [{"quantity": "adsorption energy, in eV", "methods_and_checks": ["Plane-wave PAW DFT, with one adsorbate in a periodic slab's cell. A learned potential proposed the poses, r²SCAN+rVV10 relaxed the best, and the other functionals took its lowest structure, which they relaxed again on metals and left as it was elsewhere, so another form may be lower in them. Each value is for the lowest structure found in which the adsorbate stays whole, counted from the clean slab and the free adsorbate, and is negative for binding. A member that reacted in every start, or in effect in its lowest structure, is missing. Reactions weren't searched for and no barrier was calculated, so a member with no remark on a lower product may be only metastable too. Members can also differ in their cell, as each one's coverage shows, and unlike surfaces in their slab's thickness and in how fully they're ended."], "members": [{"member": "bare monoclinic HfO₂(-111)", "note": "0.8 per nm²; N bonded to the surface's Hf at 2.26 Å; its class is unchecked against measurements", "r²SCAN+rVV10": -2.37, "rev-vdW-DF2": -1.9, "RPBE-D3": -1.74, "HSE06-D3": -2.46, "ωB97M-V": -2.53}, {"member": "fluorinated monoclinic HfO₂(-111), with 18.3 F per nm²", "note": "0.8 per nm²; N bonded to the surface's Hf at 2.29 Å, with 2 Hf–O and 2 Hf–F bonds of the slab opened; counted from a metastable form of the clean slab; its class is unchecked against measurements", "r²SCAN+rVV10": -1.32, "rev-vdW-DF2": -1.22, "RPBE-D3": -1.4, "HSE06-D3": -1.35, "ωB97M-V": -1.47}, {"member": "hydroxylated monoclinic HfO₂(-111), with 2.3 terminal OH and 2.3 bridging OH per nm²", "note": "0.8 per nm²; Si bonded to the surface's O at 1.72 Å, with 1 Hf–O bond of the slab opened; its class is unchecked against measurements", "r²SCAN+rVV10": -1.52, "rev-vdW-DF2": -1.06, "RPBE-D3": -1.02, "HSE06-D3": -1.73, "ωB97M-V": -1.56}], "agreement": {"margin": 0.05, "all methods": {"on_each_member's_sign": {"agree": 3, "disagree": 0}, "on_each_pair's_order": {"agree": 2, "disagree": 1}}, "rev-vdW-DF2 against r²SCAN+rVV10": {"on_each_member's_sign": {"agree": 3, "disagree": 0}, "on_each_pair's_order": {"agree": 2, "disagree": 1}, "mean_difference": 0.343, "mean_absolute_difference_as_percent_of_the_mean_size": 19.8, "mean_absolute_difference_in_changes_between_members_as_percent_of_their_mean_size": 35.2}, "RPBE-D3 against r²SCAN+rVV10": {"on_each_member's_sign": {"agree": 3, "disagree": 0}, "on_each_pair's_order": {"agree": 2, "disagree": 1}, "mean_difference": 0.35, "mean_absolute_difference_as_percent_of_the_mean_size": 23.2, "mean_absolute_difference_in_changes_between_members_as_percent_of_their_mean_size": 67.6}, "HSE06-D3 against r²SCAN+rVV10": {"on_each_member's_sign": {"agree": 3, "disagree": 0}, "on_each_pair's_order": {"agree": 3, "disagree": 0}, "mean_difference": -0.11, "mean_absolute_difference_as_percent_of_the_mean_size": 6.3, "mean_absolute_difference_in_changes_between_members_as_percent_of_their_mean_size": 17.1}, "ωB97M-V against r²SCAN+rVV10": {"on_each_member's_sign": {"agree": 3, "disagree": 0}, "on_each_pair's_order": {"agree": 3, "disagree": 0}, "mean_difference": -0.117, "mean_absolute_difference_as_percent_of_the_mean_size": 6.7, "mean_absolute_difference_in_changes_between_members_as_percent_of_their_mean_size": 11.4}}}]}